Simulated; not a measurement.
{"formula": "La2RhN3", "space_group": "Immm", "property": "Bader charges", "method": {"name": "r²SCAN, with Bader's analysis of the density", "program": "our DFT code", "known_error": "In our tests on over 100 crystals, our DFT code's and VASP's mean charges of an element differed by 0.01 e in the median, and by about 0.3 e at most, in perchlorates, where our DFT code's match a calculation with all the electrons."}, "notes": ["Sites are numbered by element in the order of the structure's list, and are given only where an element's atoms differ by 0.05 e or more.", "A Bader charge is not an oxidation state: in a salt it's usually smaller, and in an alloy it also counts how the atoms share the space.", "Our own script averages the atoms' charges, and gives any maximum of the density on a bond between two like atoms of a non-metal or metalloid to those atoms.", "Electrons between the atoms, as in an electride, count as an atom's unless the density has a maximum there."], "structure": {"cell": {"a": 3.714, "b": 3.77, "c": 13.232}, "sites": [["La", "4i", 0, 0, 0.349], ["Rh", "2a", 0, 0, 0], ["N", "2d", 0.5, 0, 0.5], ["N", "4i", 0, 0, 0.1653]], "relaxed_in": "r²SCAN", "starting_structure": "a guess, made by putting other elements into another crystal's structure, and relaxing or resizing it with learned potentials"}, "values": {"mean_charges_e": {"La": 1.85, "Rh": 0.62, "N": -1.44}, "charges_of_unlike_sites_e": {"N1": -1.19, "N2": -1.57}, "mean_basin_volumes_Å3": {"La": 18.6, "Rh": 16.2, "N": 13.1}}, "ground_state": {"method": "r²SCAN", "program": "our DFT code", "energy_above_hull_meV_per_atom": 0, "magnetic_order": "none"}, "run_times": {"this_property": ["Our DFT code, r²SCAN single point with Bader charges (6 atoms, 1,125 k-points): 26 s on 4 vCPUs (AMD EPYC)."]}}